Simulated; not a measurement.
{"formula": "FrFeTe2", "space_group": "Immm", "property": "orbital make-up of the electronic states", "method": {"name": "r²SCAN+rVV10, with Löwdin's projections of the states", "program": "our DFT code", "known_error": "In our tests on 61 crystals, our DFT code and VASP agreed within 0.05 eV on a centre and 1 point on a share nine times in ten, but another choice of orbitals often changes a share by 10 to 60% of itself, and typically moves a centre by 0.1 eV, or by 0.3 for an early metal's d and 0.7 for a metal's p."}, "notes": ["Our DFT code projects the states on free atoms' orbitals, made orthogonal by Löwdin's method, and our own script averages over energy, so counts and shares are approximate.", "A shell's centre is the mean energy of the middle 80% of its filled states, over all its element's atoms, and its marks are the means around their 10% and 90% points. Its count includes its share of the bonds, so a formally empty shell has one too.", "Energies are from the valence-band top, and states are counted down to −12 eV, or −17 for Te 5s and Te 5p. A shell may have gaps between its marks, so its centre is a mean and needn't be a level. Weight in a distant band can pull a mark far out, and the centre too.", "The shares of the highest filled and the lowest empty state are means over any states that are degenerate with them. Those within 0.3 eV can differ, since a flatter band nearby can outweigh that state.", "The rest of the states lies in shells that aren't named, such as most elements' outer s, or in no orbital, as between the atoms. Most metals' empty p shells aren't projected on, so their neighbours' counts and shares take in part of that weight.", "These states are calculated without spin–orbit coupling, which would split Te 5p.", "The remaining notes are on the crystal's structure and ground state.", "Nearly all the compounds of Fr from which the hull is built are copies of like elements' compounds, so a missing competing phase is likelier than usual.", "r²SCAN's large moments can open a gap in a chalcogenide or pnictide of Fe, Co or Ni that is really a metal, as FeSe is, though a real gap may also be over twice as wide.", "r²SCAN+rVV10 can choose the wrong magnetic order, or give one to a crystal that really has none."], "structure": {"cell": {"a": 6.121, "b": 7.926, "c": 12.669}, "sites": [["Fr", "4i", 0, 0, 0.3331], ["Fe", "4e", 0.2486, 0, 0], ["Te", "4g", 0, 0.2587, 0], ["Te", "4j", 0.5, 0, 0.1615]], "relaxed_in": "r²SCAN+rVV10", "starting_structure": "a guess, made by putting other elements into another crystal's structure, with its cell estimated from like compounds, by learned potentials and a fit to DFT's volumes"}, "values": {"filled_shells": {"Fe 3d": {"electrons_per_atom": 6.5, "centre_eV": -3.63, "lower_mark_eV": -4.6, "upper_mark_eV": -1.3}, "Te 5s": {"electrons_per_atom": 1.9, "centre_eV": -10.78, "lower_mark_eV": -11.3, "upper_mark_eV": -8.5}, "Te 5p": {"electrons_per_atom": 4.8, "centre_eV": -2.05, "lower_mark_eV": -4.1, "upper_mark_eV": -0.5}}, "shares_within_0.3_eV_of_the_valence_band_top_percent": {"Te 5p": 87, "Fe 3d": 10, "the rest": 3}, "shares_within_0.3_eV_of_the_conduction_band_bottom_percent": {"Fe 3d": 72, "Te 5p": 20, "Te 5s": 1, "the rest": 7}, "shares_of_the_highest_filled_state_percent": {"Te 5p": 88, "Fe 3d": 10, "the rest": 3}, "shares_of_the_lowest_empty_state_percent": {"Fe 3d": 66, "Te 5p": 20, "Te 5s": 2, "the rest": 11}}, "ground_state": {"method": "r²SCAN+rVV10", "program": "our DFT code", "energy_above_hull_meV_per_atom": 0, "magnetic_order": "antiferromagnetic"}, "run_times": {"this_property": ["Our DFT code, r²SCAN+rVV10 single point with density of states (8 atoms, 6×6×6 k-mesh, 10×10×10 k-mesh for the density of states, spin-polarised): 4.5 min on 16 vCPUs (Intel Xeon)."]}}